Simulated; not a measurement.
{"property": "wetting of a surface by a metal: the energies of its first pseudomorphic layers", "metal": "V", "substrate": "bare TaC(100)", "series": ["Whole layers on bare TaC(100), by the metal", "Whole layers of V, by the substrate"], "slab": "The slab was cut from the bulk crystal, with 8 atomic layers. The lowest 2 are held at the bulk's places. Its cell has 16 atoms. ", "method": "Plane-wave PAW DFT, with a dipole correction, a 15×15 k-mesh and 0.15 eV of Gaussian smearing, from which the energies are extrapolated to none. r²SCAN+rVV10 (cutoff 450 eV) chose the structures. PBEsol (420 eV), rev-vdW-DF2 (420 eV) and RPBE (420 eV) relaxed those again wherever they give a value, with no wider search. All are on r²SCAN+rVV10's lattice. In the DFT code each final energy had a search for lower electronic states with collinear spins, which doesn't try every magnetic order. There is no spin–orbit, zero-point or thermal term, and no vibrations were calculated. The free atom is in each method's lowest state, which needn't be the real atom's.", "search": "Each layer has one atom in the face's smallest cell. It was relaxed from several symmetric places on each of the lowest stacks so far. Each method then relaxed the best again from a shifted start with no symmetry, while the other places may be saddles. The face's smallest cell allows nothing with a longer period, such as a slightly denser or looser layer, a dislocation, a ripple, or an alloy or antiferromagnetic order within a layer, any of which could lie lower. The clean face is unreconstructed too, which favours wetting where the real one reconstructs.", "definitions": "A layer's energy is the best stack's with it less the best without it, for each atom, over the unstrained bulk metal. If the first is negative, a whole layer is lower than large islands on this bare surface, so the metal wets it in equilibrium. If it's positive, this pseudomorphic layer alone doesn't wet.", "known_errors": "This method missed our own mark against measurements. In r²SCAN+rVV10 the first layer's sign gave the observed growth in 29 of 35 pairs, and wrongly said 'wets' in 1 and 'does not wet' in 5, while guessing that metals alone are wetted gets 29. Most of the latter misses are cobalt's. Real growth needn't be in equilibrium, and no nitride or carbide was among those pairs. On twelve of their own faces, metals' layers, which should be zero, were within 0.04 eV of it (about 1% of their cohesive energies). The smallest cell can hold a layer that isn't stable. ", "doubts": ["Some of these results are doubtful; see the notes after them."], "layers'_energies_over_the_bulk_metal_eV": {"layer 1": {"r²SCAN+rVV10": 0.68, "PBEsol": 0.93, "rev-vdW-DF2": 0.89, "RPBE": 0.84}, "layer 2": {"r²SCAN+rVV10": -0.45, "PBEsol": -0.63, "rev-vdW-DF2": -0.62, "RPBE": -0.52}, "layer 3": {"r²SCAN+rVV10": -0.09, "PBEsol": -0.04, "rev-vdW-DF2": -0.07, "RPBE": -0.12}}, "agreement_on_the_sign": {"layer 1": "all 4 methods agree", "layer 2": "all 4 methods agree", "layer 3": "too close to tell, as a value is within 0.04 eV of zero"}, "first_layer's_change_of_the_surface_energy_J_per_m2": {"r²SCAN+rVV10": 1.1, "PBEsol": 1.51, "rev-vdW-DF2": 1.44, "RPBE": 1.36}, "first_layer's_binding_against_free_atoms_eV": {"r²SCAN+rVV10": 4.23, "PBEsol": 5.04, "rev-vdW-DF2": 4.67, "RPBE": 3.99}, "free_atom's_unpaired_electrons": {"r²SCAN+rVV10": 5.0, "PBEsol": 5.0, "rev-vdW-DF2": 5.0, "RPBE": 5.0}, "bulk_metal_cohesive_energy_eV": {"r²SCAN+rVV10": 4.91, "PBEsol": 5.97, "rev-vdW-DF2": 5.56, "RPBE": 4.83}, "in_r²SCAN+rVV10": {"surface_cell_ang": [[2.62, -1.747], [1.747, 2.62]], "bulk_metal": "bcc, with a = 2.975 Å", "principal_strains_of_the_layers_percent": {"against its own bcc (100)": [5.8, 5.8]}, "clean_slab": {"work_function_eV": 3.68}, "with 1 layer": {"neighbours_beneath_from_the_first_layer_up": ["1 C at 2.00 Å, and straight above C at a depth of 2.00 Å"], "top_layer's_other_places_over_this_one_eV": {"1 Ta at 2.90 Å, and straight above Ta at a depth of 2.90 Å": 1.81}, "bader_charges_from_the_first_layer_up_e": [0.46], "Hirshfeld_moments_from_the_first_layer_up_muB": [2.75], "top_layer's_d_band_centre_within_-10_to_8_eV_of_the_Fermi_level_eV": 1.01, "work_function_eV": 3.8, "atoms_ang": ["Ta 0.000 0.000 2.000", "C 2.184 0.437 2.000", "C 0.000 0.000 4.227", "Ta 2.184 0.437 4.227", "Ta 0.000 0.000 6.444", "C 2.184 0.437 6.456", "C 0.000 0.000 8.650", "Ta 2.184 0.437 8.710", "Ta 0.000 0.000 10.883", "C 2.184 0.437 10.912", "C 0.000 0.000 13.131", "Ta 2.184 0.437 13.103", "Ta 0.000 0.000 15.386", "C 2.184 0.437 15.353", "Ta 2.184 0.437 17.541", "C 0.000 0.000 17.561", "V 0.000 0.000 19.556"]}, "with 2 layers": {"neighbours_beneath_from_the_first_layer_up": ["1 C at 1.99 Å, and straight above C at a depth of 1.99 Å", "4 V at 2.49 Å, and straight above Ta at a depth of 3.05 Å"], "bader_charges_from_the_first_layer_up_e": [0.32, -0.06], "Hirshfeld_moments_from_the_first_layer_up_muB": [0.42, -0.99], "top_layer's_d_band_centre_within_-10_to_8_eV_of_the_Fermi_level_eV": 0.75, "work_function_eV": 3.84, "atoms_ang": ["Ta 0.000 0.000 2.000", "C 2.184 0.437 2.000", "C 0.000 0.000 4.227", "Ta 2.184 0.437 4.227", "Ta 0.000 0.000 6.437", "C 2.184 0.437 6.456", "C 0.000 0.000 8.648", "Ta 2.184 0.437 8.710", "Ta 0.000 0.000 10.889", "C 2.184 0.437 10.901", "C 0.000 0.000 13.131", "Ta 2.184 0.437 13.086", "Ta 0.000 0.000 15.374", "C 2.184 0.437 15.353", "Ta 2.184 0.437 17.584", "C 0.000 0.000 17.538", "V 0.000 0.000 19.524", "V 2.184 0.437 20.633"]}, "with 3 layers": {"neighbours_beneath_from_the_first_layer_up": ["1 C at 2.00 Å, and straight above C at a depth of 2.00 Å", "4 V at 2.59 Å, and straight above Ta at a depth of 3.32 Å", "4 V at 2.56 Å and 1 V at 2.59 Å, and straight above V at a depth of 2.59 Å"], "bader_charges_from_the_first_layer_up_e": [0.4, 0.01, -0.07], "Hirshfeld_moments_from_the_first_layer_up_muB": [0.55, 0.44, -1.21], "top_layer's_d_band_centre_within_-10_to_8_eV_of_the_Fermi_level_eV": 0.71, "work_function_eV": 3.83, "atoms_ang": ["Ta 0.000 0.000 2.000", "C 2.184 0.437 2.000", "C 0.000 0.000 4.227", "Ta 2.184 0.437 4.227", "Ta 0.000 0.000 6.440", "C 2.184 0.437 6.458", "C 0.000 0.000 8.649", "Ta 2.184 0.437 8.714", "Ta 0.000 0.000 10.887", "C 2.184 0.437 10.908", "C 0.000 0.000 13.134", "Ta 2.184 0.437 13.093", "Ta 0.000 0.000 15.383", "C 2.184 0.437 15.351", "Ta 2.184 0.437 17.561", "C 0.000 0.000 17.552", "V 0.000 0.000 19.548", "V 2.184 0.437 20.876", "V 4.366 0.874 22.137"]}}, "notes_on_the_results": {"doubts": ["The program questioned the state or energy of the free atom in PBEsol (fractionally_occupied_shell) and the free atom in rev-vdW-DF2 (fractionally_occupied_shell)."]}, "run_times": ["r²SCAN+rVV10 relaxation of a clean slab (16 atoms): 367 s on 16 vCPUs (Intel Xeon).", "r²SCAN+rVV10 relaxation of whole layers, with the search for lower states, in the DFT code, 7 runs (17 to 19 atoms): 493 to 2,749 s each on 16 vCPUs (AMD EPYC, Intel Xeon).", "r²SCAN+rVV10 relaxation of whole layers from a shifted start, with no symmetry, in the DFT code, 7 runs (17 to 19 atoms): 173 to 776 s each on 16 vCPUs (AMD EPYC, Intel Xeon).", "PBEsol relaxation of a clean slab (16 atoms): 26 s on 16 vCPUs (Intel Xeon).", "PBEsol relaxation of whole layers, with the search for lower states, in the DFT code, 3 runs (17 to 19 atoms): 100 to 340 s each on 16 vCPUs (AMD EPYC, Intel Xeon).", "PBEsol relaxation of whole layers from a shifted start, with no symmetry, in the DFT code, 3 runs (17 to 19 atoms): 94 to 387 s each on 16 vCPUs (AMD EPYC, Intel Xeon).", "rev-vdW-DF2 relaxation of a clean slab (16 atoms): 38 s on 16 vCPUs (Intel Xeon).", "rev-vdW-DF2 relaxation of whole layers, with the search for lower states, in the DFT code, 3 runs (17 to 19 atoms): 110 to 264 s each on 16 vCPUs (AMD EPYC, Intel Xeon).", "rev-vdW-DF2 relaxation of whole layers from a shifted start, with no symmetry, in the DFT code, 3 runs (17 to 19 atoms): 120 to 396 s each on 16 vCPUs (Intel Xeon).", "RPBE relaxation of a clean slab (16 atoms): 18 s on 16 vCPUs (AMD EPYC).", "RPBE relaxation of whole layers, with the search for lower states, in the DFT code, 3 runs (17 to 19 atoms): 96 to 719 s each on 16 vCPUs (AMD EPYC, Intel Xeon).", "RPBE relaxation of whole layers from a shifted start, with no symmetry, in the DFT code, 3 runs (17 to 19 atoms): 105 to 122 s each on 16 vCPUs (AMD EPYC, Intel Xeon).", "r²SCAN+rVV10 single point of a clean slab, with the search for lower states, in the DFT code (16 atoms): 154 s on 16 vCPUs (AMD EPYC).", "r²SCAN+rVV10 states of a free atom in the DFT code (1 atoms): 68 s on 8 vCPUs (AMD EPYC).", "r²SCAN+rVV10 relaxation of a bulk metal in the DFT code (1 atoms): 10 s on 8 vCPUs (AMD EPYC).", "PBEsol single point of a clean slab, with the search for lower states, in the DFT code (16 atoms): 288 s on 16 vCPUs (Intel Xeon).", "PBEsol states of a free atom in the DFT code (1 atoms): 22 s on 8 vCPUs (AMD EPYC).", "PBEsol relaxation of a bulk metal in the DFT code (1 atoms): 11 s on 8 vCPUs (AMD EPYC).", "rev-vdW-DF2 single point of a clean slab, with the search for lower states, in the DFT code (16 atoms): 115 s on 16 vCPUs (AMD EPYC).", "rev-vdW-DF2 states of a free atom in the DFT code (1 atoms): 48 s on 8 vCPUs (AMD EPYC).", "rev-vdW-DF2 relaxation of a bulk metal in the DFT code (1 atoms): 11 s on 8 vCPUs (AMD EPYC).", "RPBE single point of a clean slab, with the search for lower states, in the DFT code (16 atoms): 131 s on 16 vCPUs (AMD EPYC).", "RPBE states of a free atom in the DFT code (1 atoms): 31 s on 8 vCPUs (AMD EPYC).", "RPBE relaxation of a bulk metal in the DFT code (1 atoms): 10 s on 8 vCPUs (AMD EPYC)."]}